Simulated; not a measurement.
{"material": "Im-3m Ra(100) on P-4m2 AlGaAs₂(001) [zincblende (100)]", "family": "metals on semiconductors and insulators", "design": {"substrate": "AlGaAs2", "film": "Ra", "fit": 1}, "method": "One abrupt interface between two stoichiometric slabs in vacuum, at 0 K, with the film strained to the substrate. Indices are on the axes of each space group's standard setting. Each crystal was relaxed beforehand in r²SCAN+rVV10 in VASP. The learned potential PET-MAD ranked its faces and endings, and with D3 chose the arrangement, and but for magnetic metals and some other magnets set the film's thinning and inner displacements and each slab's far face, which DFT holds as they are. r²SCAN+rVV10 in our DFT code (PAW, 480 eV, dipole correction) relaxed up to 6 Å on each side of the interface, and the same atoms of each slab alone, for up to three pairs of endings. The values are those of the pair with the highest work of separation less the cost of its two cuts, which is the potential's less what the bare slabs gain in DFT. Band edges are those of the unstrained bulk crystals in HSE06, plus any spin–orbit shift from r²SCAN in VASP, lined up by the atoms' potentials in each slab's middle, and followed to the interface along any field there.", "check_against_measurements": {"summary": "The barriers were compared with published measurements on 249 pairs, whatever face was measured and with a pair's two barriers related by its measured gap, and were 0.45 eV off for electrons and 0.53 for holes (root mean square), with the largest misses on wide gaps. Their differences between two substrates under one metal beat predicting none, though for electrons only narrowly without the gaps of over 5 eV, but those between two metals on one substrate didn't: they were 0.44 eV off against 0.38, though 70% of those measured at 0.2 eV or more had the right sign. The works were compared with those of 62 pairs, mostly from liquid drops on ceramics or glass and then raised by 28% (the median by which the solid metals' calculated surface energies exceed their liquids' measured surface tensions), and were 0.76 J/m² too high on average, most of all on nitrides, SiC and diamond, and their differences were worse than predicting none (1.04 against 0.54 J/m²). The dipole is unchecked. Where two metals' barriers were calculated to differ by 0.65 eV or more, the measured difference was typically a third of that, so a ranking of metals is the calculation's, and may not hold in real contacts. The 25 electron barriers that were calculated at 0.6 eV or less, with 1.5 eV or more for holes, were 0.5 eV too low on average. About a fifth of the library was added after this comparison: most of its magnets, ordered alloys and semimetals, every crystal of over 24 atoms, and those with Pr, Nd or a noble gas. Eleven electron barriers with those metals, seven of them Cr's, were then 0.77 eV off, or 0.43 without Cr on BN, which was 2.2 eV too low. Three more were stopped unfinished.", "properties": {"electron barrier": {"bar": "missed, with an error in a change of substrate of 0.63 eV, against a bar of 0.40 and 1.31 for predicting no change", "least_change_taken_as_resolved": "0.65 eV"}, "hole barrier": {"bar": "missed, with an error in a change of substrate of 0.80 eV, against a bar of 0.40 and 1.71 for predicting no change", "least_change_taken_as_resolved": "0.8 eV"}}, "failed": {"a barrier's change between two metals on one substrate": "an error of 0.44 eV, against a bar of 0.40 and 0.38 for predicting no change", "work of separation": "an error in a change of 1.04 J/m², against a bar of 0.45 and 0.54 for predicting no change"}}, "warnings": ["Under this face, AlGaAs₂'s ordered cell has planes with unlike shares of Ga and Al, where a random alloy's are alike. So its bare levels and the values belong to this ordering and ending, and needn't be the alloy's.", "AlGaAs₂ is a small ordered cell, which stands for a crystal whose mixed atoms are usually disordered. Its gap and band edges may differ from a random one's by a few tenths of an eV.", "Nothing tests how far the two crystals would react in time, or whether this interface could be grown. Other faces, endings or oxygen contents can give very different values."], "caution": "Some of these results are doubtful; see the notes after them.", "substrate": {"formula": "AlGaAs2", "space_group": "P-4m2", "lattice_lengths_A": [3.996, 3.996, 5.672], "face": "(001)", "cells_in_the_ending": 2, "outer_planes_before_relaxing": "Ga, As₂ at 1.4 Å, Al₂ at 2.8 Å", "on_the_relaxed_bare_face": "each element's outermost atom lies at a depth of 0.0 Å for Ga, 0.1 Å for As and 1.6 Å for Al", "hse06_gap_eV": 1.75, "r2scan_rvv10_gap_without_spin_orbit_coupling_eV": 1.46, "spin_orbit_coupling_included": true, "bare_ionisation_energy_eV": 5.21, "bare_electron_affinity_eV": 3.46}, "film": {"formula": "Ra", "space_group": "Im-3m", "lattice_lengths_A": [5.197, 5.197, 5.197], "face": "(100)", "cells_in_the_ending": 1, "outer_planes_before_relaxing": "Ra, Ra at 2.6 Å", "note": "The lattice lengths are the unstrained crystal's, and the bare levels the strained film's.", "bare_work_function_eV": 2.27}, "fit": "5 cells of Ra(100) on 8 of AlGaAs₂(001), with [012] along [110], in 127.7 Å² and 153 atoms; the film is strained by −2.7% and −2.7% in the plane and +2.2% along its normal", "values": {"electron_barrier_eV": 0.97, "hole_barrier_eV": 0.78, "work_of_separation_J_per_m2": 1.44, "shortest_distance_across_A": 3.08, "interface_dipole_eV": -2.16}, "standard_errors": {}, "definitions": {"electron_barrier_eV": "The substrate's conduction edge less the Fermi level.", "hole_barrier_eV": "The Fermi level less the substrate's valence edge.", "work_of_separation_J_per_m2": "The energy to part the interface into two relaxed slabs, with the film still strained.", "shortest_distance_across_A": "The shortest distance between an atom of the substrate and one of the film.", "interface_dipole_eV": "How far joining raises the film's levels against the substrate's, from where a common vacuum level puts them."}, "search": ["the learned potential PET-MAD, with D3's dispersion, relaxed 32 placings, and has a work of separation of 1.47 J/m² for this one", "AlGaAs₂(001) is made neutral by a partly filled outer plane, and ends, before relaxing and in 2 cells of its face, in Ga, As₂ at 1.4 Å, Al₂ at 2.8 Å", "AlGaAs₂'s indices are on its ordered cell's axes, and its (001) is the (100) face of its parent zincblende"], "other_endings": [], "bonding": "shortest distance across 3.08 Å (Ra–As, the film's atom first); contacts within 1.17 times their covalent radii and 0.7 Å of both atoms' shortest: Ra–As 13.3 per nm² at 3.08–3.56 Å, Ra–Ga 11.0 per nm² at 3.24–3.92 Å, Ra–Al 3.1 per nm² at 3.62–3.77 Å", "structure": {"cell_A": [[7.992, 7.992, 0.0], [-7.992, 7.992, 0.0], [0.0, 0.0, 46.08]], "symbols": "Ga As As Al Al As As Ga Ga As As Al Al As As Ga Ga As As Al Al As As Ga Ga As As Al Al As As Ga Ga As As Al Al As As Ga Ga As As Al Al As As Ga Ga As As Al Al As As Ga Ga As As Al Al As As Ga Ga As As Al Al As As Ga Ga As As Al Al As As Ga Ga As As Al Al As As Ga Ga As As Al Al As As Ga Ga As As Al Al As As Ga Ga As As Al Al As As Ga Ga As As Al Al As As Ga Ga As As Al Al As As Ga Ra Ra Ra Ra Ra Ra Ra Ra Ra Ra Ra Ra Ra Ra Ra Ra Ra Ra Ra Ra Ra Ra Ra Ra Ra", "substrate_atoms": 128, "positions_from_the_learned_potential_A": [[7.99, 7.99, 6.64], [0.0, 5.71, 6.69], [-0.0, 2.28, 6.69], [-2.0, 5.99, 8.18], [5.99, 9.99, 8.18], [2.0, 3.99, 9.62], [-2.0, 3.99, 9.62], [0.0, 0.0, 11.03], [0.0, 4.0, 11.03], [0.0, 5.99, 12.45], [0.0, 2.0, 12.45], [-2.0, 5.99, 13.87], [-2.0, 2.0, 13.87], [2.0, 4.0, 15.28], [-2.0, 4.0, 15.28], [0.0, 0.0, 16.71], [0.0, 4.0, 16.71], [0.0, 5.99, 18.13], [0.0, 2.0, 18.13], [-2.0, 5.99, 19.54], [-2.0, 2.0, 19.54], [2.0, 4.0, 20.96], [-2.0, 4.0, 20.96], [0.0, 15.94, 22.36], [0.0, 3.99, 22.36], [0.02, 6.02, 23.73], [-0.01, 1.95, 23.74], [-1.97, 5.96, 25.09], [6.02, 9.86, 25.17], [1.73, 4.02, 26.54], [-2.05, 3.93, 26.5], [-0.2, 4.04, 28.15], [4.0, 11.99, 6.64], [-4.0, 9.7, 6.69], [-4.0, 6.28, 6.69], [-6.0, 9.99, 8.18], [2.0, 13.98, 8.18], [-1.99, 7.99, 9.62], [-6.0, 7.99, 9.62], [-4.0, 4.0, 11.03], [-4.0, 7.99, 11.03], [-4.0, 9.99, 12.45], [-4.0, 5.99, 12.45], [2.0, 2.0, 13.87], [-5.99, 5.99, 13.87], [-2.0, 7.99, 15.28], [-5.99, 7.99, 15.28], [-4.0, 4.0, 16.71], [-4.0, 7.99, 16.71], [-4.0, 9.99, 18.13], [-4.0, 5.99, 18.13], [2.0, 2.0, 19.54], [-5.99, 5.99, 19.54], [-2.0, 7.99, 20.96], [-5.99, 7.99, 20.96], [4.0, 11.95, 22.36], [-4.0, 8.01, 22.38], [-3.99, 10.05, 23.78], [-3.99, 5.96, 23.74], [1.97, 2.02, 25.14], [2.06, 13.88, 25.2], [-1.79, 7.95, 26.56], [-5.75, 7.96, 26.44], [-3.83, 8.9, 27.68], [4.0, 4.0, 6.64], [4.0, 9.7, 6.69], [3.99, 6.28, 6.69], [2.0, 9.99, 8.18], [2.0, 5.99, 8.18], [6.0, 7.99, 9.62], [1.99, 7.99, 9.62], [4.0, 4.0, 11.03], [4.0, 7.99, 11.03], [4.0, 9.99, 12.45], [4.0, 5.99, 12.45], [2.0, 9.99, 13.87], [2.0, 5.99, 13.87], [5.99, 7.99, 15.28], [2.0, 7.99, 15.28], [4.0, 4.0, 16.71], [4.0, 7.99, 16.71], [4.0, 9.99, 18.13], [4.0, 5.99, 18.13], [2.0, 9.99, 19.54], [2.0, 5.99, 19.54], [5.99, 7.99, 20.96], [2.0, 7.99, 20.96], [3.99, 4.04, 22.37], [3.98, 7.99, 22.39], [3.96, 9.98, 23.85], [3.95, 6.02, 23.84], [1.97, 10.03, 25.33], [1.92, 6.08, 25.26], [6.08, 7.87, 26.75], [1.93, 8.02, 26.83], [3.98, 6.86, 27.78], [-0.0, 7.99, 6.64], [0.0, 13.7, 6.69], [-0.0, 10.27, 6.69], [-2.0, 13.98, 8.18], [-2.0, 9.99, 8.18], [2.0, 11.98, 9.62], [-2.0, 11.99, 9.62], [0.0, 7.99, 11.03], [0.0, 11.99, 11.03], [0.0, 13.99, 12.45], [0.0, 9.99, 12.45], [-2.0, 13.99, 13.87], [-2.0, 9.99, 13.87], [2.0, 11.99, 15.28], [-2.0, 11.99, 15.28], [0.0, 7.99, 16.71], [0.0, 11.99, 16.71], [0.0, 13.99, 18.13], [0.0, 9.99, 18.13], [-2.0, 13.99, 19.54], [-2.0, 9.99, 19.54], [2.0, 11.99, 20.96], [-2.0, 11.99, 20.96], [-0.0, 8.04, 22.37], [0.01, 11.99, 22.38], [0.02, 13.96, 23.82], [0.01, 10.02, 23.84], [-2.0, 13.97, 25.19], [-2.01, 10.05, 25.21], [1.98, 12.05, 26.91], [-2.14, 12.08, 26.77], [-0.1, 13.2, 27.96], [-2.42, 5.98, 39.44], [-0.83, 2.77, 36.46], [-2.43, 5.96, 33.74], [-0.75, 3.03, 31.45], [-3.38, 5.89, 28.57], [2.38, 4.38, 39.44], [-4.02, 9.17, 36.46], [2.37, 4.36, 33.74], [-3.91, 8.98, 31.46], [3.43, 3.81, 29.02], [3.98, 9.18, 39.44], [5.57, 5.97, 36.46], [3.97, 9.16, 33.74], [5.82, 6.17, 30.8], [4.2, 10.01, 28.47], [-7.21, 7.58, 39.44], [2.37, 12.36, 36.46], [-7.22, 7.56, 33.74], [1.87, 12.4, 31.11], [0.53, 0.56, 28.86], [-0.82, 10.78, 39.44], [0.77, 7.57, 36.46], [-0.83, 10.75, 33.74], [1.08, 6.87, 30.05], [-0.48, 9.97, 28.55]], "relaxed_positions_A": [[7.99, 7.99, 6.64], [0.0, 5.71, 6.69], [-0.0, 2.28, 6.69], [-2.0, 5.99, 8.18], [5.99, 9.99, 8.18], [2.0, 3.99, 9.62], [-2.0, 3.99, 9.62], [0.0, 0.0, 11.03], [0.0, 4.0, 11.03], [0.0, 5.99, 12.45], [0.0, 2.0, 12.45], [-2.0, 5.99, 13.87], [-2.0, 2.0, 13.87], [2.0, 4.0, 15.28], [-2.0, 4.0, 15.28], [0.0, 0.0, 16.71], [0.0, 4.0, 16.71], [0.0, 5.99, 18.13], [0.0, 2.0, 18.13], [-2.0, 5.99, 19.54], [-2.0, 2.0, 19.54], [2.0, 4.0, 20.96], [-2.0, 4.0, 20.96], [0.0, 15.95, 22.35], [0.0, 3.99, 22.37], [0.03, 6.02, 23.75], [0.0, 1.96, 23.75], [-1.96, 5.99, 25.13], [6.05, 9.91, 25.2], [1.78, 4.0, 26.62], [-2.01, 3.96, 26.56], [-0.18, 4.07, 28.27], [4.0, 11.99, 6.64], [-4.0, 9.7, 6.69], [-4.0, 6.28, 6.69], [-6.0, 9.99, 8.18], [2.0, 13.98, 8.18], [-1.99, 7.99, 9.62], [-6.0, 7.99, 9.62], [-4.0, 4.0, 11.03], [-4.0, 7.99, 11.03], [-4.0, 9.99, 12.45], [-4.0, 5.99, 12.45], [2.0, 2.0, 13.87], [-5.99, 5.99, 13.87], [-2.0, 7.99, 15.28], [-5.99, 7.99, 15.28], [-4.0, 4.0, 16.71], [-4.0, 7.99, 16.71], [-4.0, 9.99, 18.13], [-4.0, 5.99, 18.13], [2.0, 2.0, 19.54], [-5.99, 5.99, 19.54], [-2.0, 7.99, 20.96], [-5.99, 7.99, 20.96], [4.0, 11.95, 22.37], [-4.0, 8.0, 22.38], [-4.01, 10.03, 23.79], [-3.97, 5.96, 23.75], [1.96, 2.01, 25.2], [2.04, 13.9, 25.17], [-1.83, 8.0, 26.59], [-5.86, 7.93, 26.51], [-3.89, 9.09, 27.58], [4.0, 4.0, 6.64], [4.0, 9.7, 6.69], [3.99, 6.28, 6.69], [2.0, 9.99, 8.18], [2.0, 5.99, 8.18], [6.0, 7.99, 9.62], [1.99, 7.99, 9.62], [4.0, 4.0, 11.03], [4.0, 7.99, 11.03], [4.0, 9.99, 12.45], [4.0, 5.99, 12.45], [2.0, 9.99, 13.87], [2.0, 5.99, 13.87], [5.99, 7.99, 15.28], [2.0, 7.99, 15.28], [4.0, 4.0, 16.71], [4.0, 7.99, 16.71], [4.0, 9.99, 18.13], [4.0, 5.99, 18.13], [2.0, 9.99, 19.54], [2.0, 5.99, 19.54], [5.99, 7.99, 20.96], [2.0, 7.99, 20.96], [3.99, 4.03, 22.38], [3.98, 7.99, 22.39], [3.98, 9.98, 23.86], [3.93, 6.01, 23.82], [1.99, 10.01, 25.32], [1.92, 6.04, 25.3], [6.16, 7.88, 26.75], [1.96, 7.99, 26.85], [4.08, 6.75, 27.73], [-0.0, 7.99, 6.64], [0.0, 13.7, 6.69], [-0.0, 10.27, 6.69], [-2.0, 13.98, 8.18], [-2.0, 9.99, 8.18], [2.0, 11.98, 9.62], [-2.0, 11.99, 9.62], [0.0, 7.99, 11.03], [0.0, 11.99, 11.03], [0.0, 13.99, 12.45], [0.0, 9.99, 12.45], [-2.0, 13.99, 13.87], [-2.0, 9.99, 13.87], [2.0, 11.99, 15.28], [-2.0, 11.99, 15.28], [0.0, 7.99, 16.71], [0.0, 11.99, 16.71], [0.0, 13.99, 18.13], [0.0, 9.99, 18.13], [-2.0, 13.99, 19.54], [-2.0, 9.99, 19.54], [2.0, 11.99, 20.96], [-2.0, 11.99, 20.96], [0.0, 8.03, 22.37], [0.01, 11.98, 22.37], [0.01, 13.97, 23.79], [0.03, 10.01, 23.83], [-2.02, 13.99, 25.16], [-2.01, 10.07, 25.19], [1.92, 12.06, 26.84], [-2.22, 12.11, 26.71], [-0.22, 13.45, 27.82], [-2.47, 6.11, 39.93], [-0.88, 2.9, 36.95], [-2.47, 6.09, 34.23], [-1.02, 3.27, 31.66], [-3.66, 5.96, 28.38], [2.33, 4.51, 39.93], [-4.07, 9.3, 36.95], [2.32, 4.49, 34.23], [-3.8, 8.99, 31.72], [3.43, 3.85, 29.21], [3.93, 9.31, 39.93], [5.52, 6.1, 36.95], [3.92, 9.29, 34.23], [5.8, 6.31, 31.1], [4.17, 9.99, 28.4], [-7.26, 7.71, 39.93], [2.32, 12.49, 36.95], [-7.27, 7.69, 34.23], [1.95, 12.53, 31.48], [0.55, 0.7, 29.05], [-0.87, 10.91, 39.93], [0.72, 7.7, 36.95], [-0.88, 10.88, 34.23], [1.02, 6.92, 30.11], [-0.36, 10.15, 28.4]], "largest_force_eV_per_A": 0.073}, "notes_on_the_results": {"known_limit": "Against measurements of liquid metals on crystals with a gap, this method's works of separation did worse than predicting no change. They are those of ideal, clean faces, and can be many times the measured ones, above all on diamond, SiC and nitrides. ", "warnings": ["AlGaAs₂'s bare levels, and so the dipole, are those of its partly filled plane, and may be far from a real surface's. So may the line-up, where the crystals hardly bond.", "The joined cell has rearranged, moving an atom of Ga in AlGaAs₂ by 1.5 Å and an atom of Ra in Ra by 1.7 Å, and another search could end elsewhere.", "Alone, the slab of AlGaAs₂ has rearranged, moving an atom of Ga by 1.2 Å. Its bare levels are that slab's, and the work is measured against it.", "In the joined cell, through much of the slab of Ra, some distances between neighbours have changed by about 0.4 Å beyond any strain, so it may no longer have the structure that is named."]}, "run_times": ["structure search with the learned potential PET-MAD and D3 (153 atoms): 464 s on 16 vCPUs (AMD EPYC).", "r²SCAN+rVV10 potentials and edges of a bulk crystal in our DFT code (4 atoms): 7 s on 16 vCPUs (Intel Xeon).", "HSE06 band edges of a bulk crystal in our DFT code (4 atoms): 9 s on 16 vCPUs (AMD EPYC).", "r²SCAN+rVV10 relaxation of a slab in our DFT code (153 atoms): 3,441 s on 60 vCPUs (Intel Xeon).", "r²SCAN+rVV10 single point of a slab in our DFT code (153 atoms): 4,537 s on 60 vCPUs (Intel Xeon).", "r²SCAN+rVV10 relaxation of a slab in our DFT code (128 atoms): 284 s on 16 vCPUs (Intel Xeon).", "r²SCAN+rVV10 single point of a slab in our DFT code (128 atoms): 506 s on 16 vCPUs (Intel Xeon).", "r²SCAN+rVV10 relaxation of a slab in our DFT code (25 atoms): 48 s on 16 vCPUs (AMD EPYC).", "r²SCAN+rVV10 single point of a slab in our DFT code (25 atoms): 270 s on 16 vCPUs (Intel Xeon)."]}